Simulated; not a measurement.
{"formula": "Ba2LaCu5S6", "space_group": "C2/m", "property": "effective masses", "method": {"name": "r²SCAN without spin–orbit coupling or phonons, as the bare bands' conductivity masses, averaged over each edge's carriers at 300 K", "program": "The DFT code and BoltzTraP2 26.3.1", "known_error": "In our tests against HSE06 with spin–orbit coupling, r²SCAN's mean masses were 8% off for the electrons of 12 semiconductors and 13% off for the holes of nine, which were mostly too light."}, "notes": ["A carrier's mass is the harmonic mean over directions.", "The distance to the next band is the least at one k-point, among the states within 0.1 eV of the edge.", "Coordinates of k are in the reciprocal axes of the conventional cell.", "The remaining notes are on the crystal's structure and ground state.", "r²SCAN puts Cu's and Ag's filled d levels too high, so such a compound's gap is typically 0.6 to 1.1 eV too narrow, and can close."], "values": {"electron_mass_mₑ": 0.8, "electron_masses_by_direction_mₑ": {"along b": 0.42, "at 3° from the normal to the bc plane": 0.84, "at 3° from c": 4.6}, "electron_density_of_states_mass_mₑ": 1.1, "effective_density_of_conduction_states_at_300_K_per_cm3": 2.8e+19, "conduction_bottom_at": "zone-boundary point k = (1, 0, 0)", "distance_to_the_next_conduction_band_eV": 0.52, "hole_mass_mₑ": 1.3, "hole_masses_by_direction_mₑ": {"along b": 0.62, "at 19° from the normal to the ab plane": 2.6, "at 19° from a": 4.7}, "hole_density_of_states_mass_mₑ": 1.7, "effective_density_of_valence_states_at_300_K_per_cm3": 5.4e+19, "valence_top_at": "Γ", "distance_to_the_next_valence_band_eV": 0.02}, "structure": {"cell": {"a": 13.824, "b": 4.088, "c": 10.349, "beta": 91.73}, "sites": [["Ba", "4i", 0.2619, 0, 0.7644], ["La", "2a", 0, 0, 0], ["Cu", "2d", 0, 0.5, 0.5], ["Cu", "4i", 0.1121, 0, 0.4749], ["Cu", "4i", 0.4667, 0, 0.252], ["S", "4i", 0.0612, 0, 0.2641], ["S", "4i", 0.3498, 0, 0.4286], ["S", "4i", 0.3637, 0, 0.0679]], "relaxed_in": "r²SCAN", "starting_structure": "a guess, made by putting other elements into another crystal's structure, and relaxing or resizing it with learned potentials"}, "ground_state": {"method": "r²SCAN", "program": "dft", "energy_above_hull_meV_per_atom": 5, "magnetic_order": "none"}, "run_times": {"this_property": ["r²SCAN single point with band energies, 6 runs (14 atoms, 40 k-points): from 9 s (bands at 56 k-points) to 23 s (bands at 224 k-points) on 16 vCPUs (AMD EPYC), summing to 1.8 min.", "BoltzTraP2, band interpolation and Boltzmann transport (14 atoms, 7 bands, 691 irreducible k-points): 35 s on 4 vCPUs (AMD EPYC).", "Together these used 31 vCPU-minutes."]}}